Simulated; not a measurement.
{"formula": "La4Cu3In", "space_group": "Pmm2", "property": "plasma frequency and Fermi velocity", "method": {"name": "r²SCAN", "program": "Our DFT code and BoltzTraP2 26.3.1", "known_error": "In our tests on 28 metals, its plasma frequencies missed the measured ones by 13% in the median and were mostly too high, most of all in the magnets Fe and FeSn, at 1.7 and 2.6 times the measured."}, "notes": ["BoltzTraP2 interpolated the bands from 448 irreducible k-points. The sums over the Fermi surface are at 300 K, without spin–orbit coupling. The plasma frequency is Drude's, unscreened. All electrons are taken to have one mean free path λ, which isn't calculated. Correlations that make electrons heavier are left out."], "structure": {"cell": {"a": 4.576, "b": 4.604, "c": 10.148}, "sites": [["La", "1a", 0, 0, 0], ["La", "1b", 0, 0.5, 0.5002], ["La", "1c", 0.5, 0, 0.3211], ["La", "1d", 0.5, 0.5, 0.7757], ["Cu", "1a", 0, 0, 0.6944], ["Cu", "1b", 0, 0.5, 0.2207], ["Cu", "1c", 0.5, 0, 0.5987], ["In", "1d", 0.5, 0.5, 0.0937]], "relaxed_in": "r²SCAN", "starting_structure": "a guess, made by putting other elements into a known structure and scaling its cell"}, "values": {"plasma_frequency_eV": 2.82, "rms_fermi_velocity_1e5_m_per_s": 3.18, "resistivity_times_mean_free_path_1e-16_ohm_m2": 21.0, "lowest_plasma_frequency_eV": 2.18, "highest_plasma_frequency_eV": 3.26, "resistivity_times_mean_free_path_along_best_axis_1e-16_ohm_m2": 16.1, "resistivity_times_mean_free_path_along_worst_axis_1e-16_ohm_m2": 31.4}, "ground_state": {"method": "r²SCAN", "program": "our DFT code", "energy_above_hull_meV_per_atom": 62, "magnetic_order": "none"}, "repeats": [{"of": "a sum over the Fermi surface", "report": ["Fermi surface at 300 K, on the structure that our DFT code relaxed, by BoltzTraP2 on VASP's bands in r²SCAN without spin–orbit coupling.", "The plasma frequency is 3.26 eV along a, 2.90 along b and 2.18 along c, with a root mean square of 2.82. The root-mean-square velocity is 3.18 × 10⁵ m/s. On its own k-mesh and at 300 K, this sum has 0.80 states per eV and atom at the Fermi level.", "With one mean free path for all electrons, the resistivity times that path is 16.1 × 10⁻¹⁶ Ω m² along a, 20.4 along b and 31.4 along c, with a harmonic mean of 21.0.", "Each run chooses its own uniform k-mesh, which here has 2,700 points, so part of any difference from another run may be the mesh's."], "run_times": {"this_calculation": ["BoltzTraP2, band interpolation and Boltzmann transport, 3 runs (8 atoms, 7 bands): from 3 s (75 irreducible k-points) to 4 s (448 irreducible k-points) on 4 vCPUs (Intel Xeon), summing to 10 s."]}}], "notes_on_the_results": {"notes": ["The plasma frequency is 3.26 eV along a, 2.90 along b and 2.18 along c, with a root mean square of 2.82. On their own k-mesh, these sums have 0.80 states per eV and atom at the Fermi level.", "The resistivity times λ is 16.1 × 10⁻¹⁶ Ω m² along a, 20.4 along b and 31.4 along c, with a harmonic mean of 21.0."]}, "run_times": {"this_property": ["Our DFT code, r²SCAN single point with band energies (8 atoms, 210 k-points, bands at 75 k-points): 44 s on 4 vCPUs (Intel Xeon).", "Our DFT code, r²SCAN single point with band energies, 4 runs (8 atoms, 210 k-points): from 18 s (bands at 180 k-points) to 33 s (bands at 320 k-points) on 16 vCPUs (AMD EPYC), summing to 1.9 min.", "BoltzTraP2, band interpolation and Boltzmann transport, 3 runs (8 atoms, 7 bands): from 2 s (75 irreducible k-points) to 3 s (448 irreducible k-points) on 4 vCPUs (Intel Xeon), summing to 7 s.", "Together these used 33 vCPU-minutes."]}}